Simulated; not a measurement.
{"material": "Pnnm PtGe₂(110) on Fm-3m SrF₂(110)", "family": "metals on semiconductors and insulators", "design": {"substrate": "SrF2", "film": "PtGe2", "fit": 1}, "method": "One abrupt interface between two stoichiometric slabs in vacuum, at 0 K, with the film strained to the substrate. Indices are on the axes of each space group's standard setting. Each crystal was relaxed beforehand in r²SCAN+rVV10 in VASP. The learned potential PET-MAD ranked its faces and endings, and with D3 chose the arrangement, and but for magnetic metals and some other magnets set the film's thinning and inner displacements and each slab's far face, which DFT holds as they are. r²SCAN+rVV10 in our DFT code (PAW, 480 eV, dipole correction) relaxed up to 6 Å on each side of the interface, and the same atoms of each slab alone, for up to three pairs of endings. The values are those of the pair with the highest work of separation less the cost of its two cuts, which is the potential's less what the bare slabs gain in DFT. Band edges are those of the unstrained bulk crystals in HSE06, plus any spin–orbit shift from r²SCAN in VASP, lined up by the atoms' potentials in each slab's middle, and followed to the interface along any field there.", "check_against_measurements": {"summary": "The barriers were compared with published measurements on 249 pairs, whatever face was measured and with a pair's two barriers related by its measured gap, and were 0.45 eV off for electrons and 0.53 for holes (root mean square), with the largest misses on wide gaps. Their differences between two substrates under one metal beat predicting none, though for electrons only narrowly without the gaps of over 5 eV, but those between two metals on one substrate didn't: they were 0.44 eV off against 0.38, though 70% of those measured at 0.2 eV or more had the right sign. The works were compared with those of 62 pairs, mostly from liquid drops on ceramics or glass and then raised by 28% (the median by which the solid metals' calculated surface energies exceed their liquids' measured surface tensions), and were 0.76 J/m² too high on average, most of all on nitrides, SiC and diamond, and their differences were worse than predicting none (1.04 against 0.54 J/m²). The dipole is unchecked. Where two metals' barriers were calculated to differ by 0.65 eV or more, the measured difference was typically a third of that, so a ranking of metals is the calculation's, and may not hold in real contacts. The 25 electron barriers that were calculated at 0.6 eV or less, with 1.5 eV or more for holes, were 0.5 eV too low on average. About a fifth of the library was added after this comparison: most of its magnets, ordered alloys and semimetals, every crystal of over 24 atoms, and those with Pr, Nd or a noble gas. Eleven electron barriers with those metals, seven of them Cr's, were then 0.77 eV off, or 0.43 without Cr on BN, which was 2.2 eV too low. Three more were stopped unfinished.", "properties": {"electron barrier": {"bar": "missed, with an error in a change of substrate of 0.63 eV, against a bar of 0.40 and 1.31 for predicting no change", "least_change_taken_as_resolved": "0.65 eV"}, "hole barrier": {"bar": "missed, with an error in a change of substrate of 0.80 eV, against a bar of 0.40 and 1.71 for predicting no change", "least_change_taken_as_resolved": "0.8 eV"}}, "failed": {"a barrier's change between two metals on one substrate": "an error of 0.44 eV, against a bar of 0.40 and 0.38 for predicting no change", "work of separation": "an error in a change of 1.04 J/m², against a bar of 0.45 and 0.54 for predicting no change"}}, "known_limit": "Against measurements of liquid metals on crystals with a gap, this method's works of separation did worse than predicting no change. They are those of ideal, clean faces, and can be many times the measured ones, above all on diamond, SiC and nitrides. Our DFT code often warns that a k-mesh, which is shifted off Γ, lacks the crystal's symmetry. For 107 bulk crystals with that warning, the HSE06 gaps were within 0.1 eV of VASP's. Its effect on the slabs is untested.", "warnings": ["Nothing tests how far the two crystals would react in time, or whether this interface could be grown. Other faces, endings or oxygen contents can give very different values."], "caution": "Some of these results are doubtful; see the notes after them.", "substrate": {"formula": "SrF2", "space_group": "Fm-3m", "lattice_lengths_A": [5.774, 5.774, 5.774], "face": "(110)", "cells_in_the_ending": 1, "outer_planes_before_relaxing": "SrF₂, SrF₂ at 2.0 Å", "on_the_relaxed_bare_face": "each element's outermost atom lies at a depth of 0.0 Å for F and 0.1 Å for Sr", "hse06_gap_eV": 9.07, "r2scan_rvv10_gap_without_spin_orbit_coupling_eV": 7.5, "spin_orbit_coupling_included": true, "bare_ionisation_energy_eV": 8.58, "bare_electron_affinity_eV": -0.49}, "film": {"formula": "PtGe2", "space_group": "Pnnm", "lattice_lengths_A": [5.759, 6.216, 2.939], "face": "(110)", "cells_in_the_ending": 1, "outer_planes_before_relaxing": "Ge, Ge at 1.1 Å, Pt₂ at 1.9 Å, Ge at 2.8 Å", "on_the_relaxed_bare_face": "each element's outermost atom lies at a depth of 0.0 Å for Ge and 1.4 Å for Pt", "note": "The lattice lengths are the unstrained crystal's, and the bare levels the strained film's.", "bare_work_function_eV": 4.46}, "fit": "2 cells of PtGe₂(110) on 2 of SrF₂(110), with [001] along [001], in 47.1 Å² and 90 atoms; the film is strained by −1.8% and −3.6% in the plane and +1.9% along its normal", "values": {"electron_barrier_eV": 3.38, "hole_barrier_eV": 5.69, "work_of_separation_J_per_m2": 0.37, "shortest_distance_across_A": 2.26, "interface_dipole_eV": 1.57}, "standard_errors": {}, "definitions": {"electron_barrier_eV": "The substrate's conduction edge less the Fermi level.", "hole_barrier_eV": "The Fermi level less the substrate's valence edge.", "work_of_separation_J_per_m2": "The energy to part the interface into two relaxed slabs, with the film still strained.", "shortest_distance_across_A": "The shortest distance between an atom of the substrate and one of the film.", "interface_dipole_eV": "How far joining raises the film's levels against the substrate's, from where a common vacuum level puts them."}, "search": ["the learned potential PET-MAD, with D3's dispersion, relaxed 32 placings, and has a work of separation of 0.43 J/m² for this one", "SrF₂ ends, before relaxing and in one cell of its face, in SrF₂, SrF₂ at 2.0 Å", "PtGe₂ ends, before relaxing and in one cell of its face, in Ge, Ge at 1.1 Å, Pt₂ at 1.9 Å, Ge at 2.8 Å"], "other_endings": [], "bonding": "shortest distance across 2.26 Å (Ge–F, the film's atom first); contacts within 1.17 times their covalent radii and 0.7 Å of both atoms' shortest: Ge–Sr 4.2 per nm² at 3.25–3.32 Å, Pt–Sr 2.1 per nm² at 3.84 Å", "structure": {"cell_A": [[0.0, 5.774, 0.0], [-8.165, 0.0, 0.0], [0.0, 0.0, 43.2]], "symbols": "Sr F F Sr F F Sr F F Sr F F Sr F F Sr F F Sr F F Sr F F Sr F F Sr F F Sr F F Sr F F Sr F F Sr F F Sr F F Sr F F Sr F F Sr F F Ge Ge Pt Pt Ge Ge Ge Ge Pt Pt Ge Ge Ge Ge Pt Pt Ge Ge Ge Ge Pt Pt Ge Ge Ge Ge Pt Pt Ge Ge Ge Ge Pt Pt Ge Ge", "substrate_atoms": 54, "positions_from_the_learned_potential_A": [[-4.08, 5.77, 6.67], [-2.04, 1.35, 6.54], [-2.04, 4.42, 6.53], [-2.04, 2.89, 8.49], [-4.08, 4.33, 8.58], [-4.08, 1.45, 8.58], [-4.08, 0.0, 10.62], [-2.04, 1.45, 10.58], [-2.04, 4.33, 10.58], [-2.04, 2.89, 12.64], [-4.08, 4.33, 12.64], [-4.08, 1.44, 12.64], [-4.08, 0.0, 14.68], [-2.04, 1.44, 14.68], [-2.04, 4.33, 14.68], [-2.04, 2.89, 16.72], [-4.08, 4.33, 16.72], [-4.08, 1.44, 16.72], [-4.08, 0.0, 18.74], [-2.04, 1.43, 18.78], [-2.04, 4.31, 18.77], [-2.04, 2.83, 20.78], [-3.93, 4.38, 20.92], [-4.09, 1.47, 20.79], [-4.12, 0.11, 22.82], [-2.04, 1.39, 22.79], [-2.05, 4.46, 23.68], [-0.0, 5.77, 6.67], [-6.12, 1.35, 6.54], [-6.12, 4.42, 6.53], [-6.13, 2.89, 8.49], [-8.16, 4.33, 8.58], [-8.16, 1.45, 8.58], [-0.0, 0.0, 10.62], [-6.12, 1.45, 10.58], [-6.12, 4.33, 10.58], [-6.12, 2.89, 12.64], [0.0, 4.33, 12.64], [0.0, 1.44, 12.64], [0.0, 0.0, 14.68], [-6.12, 1.44, 14.68], [-6.12, 4.33, 14.68], [-6.12, 2.89, 16.72], [0.0, 4.33, 16.72], [0.0, 1.44, 16.72], [-8.17, 0.0, 18.74], [-6.12, 1.45, 18.77], [-6.12, 4.35, 18.81], [-6.12, 2.93, 20.81], [-0.14, 4.37, 20.91], [-8.15, 1.47, 20.78], [-8.13, 0.1, 22.81], [-6.12, 1.48, 22.74], [-6.12, 4.5, 22.64], [-3.32, 5.76, 36.67], [-7.33, 1.43, 35.95], [-1.04, 5.76, 35.19], [-5.03, 1.43, 35.18], [-2.79, 1.43, 34.17], [-5.71, 5.76, 33.21], [-8.13, 5.76, 32.9], [-2.9, 1.44, 31.74], [-4.71, 5.77, 30.89], [-0.63, 1.44, 30.89], [-6.54, 1.44, 30.08], [-1.3, 5.77, 28.88], [-3.72, 5.76, 28.57], [-6.66, 1.46, 27.67], [-0.24, 5.76, 26.59], [-4.4, 1.45, 26.6], [-2.1, 1.46, 25.8], [-6.13, 5.75, 25.37], [-3.32, 2.87, 36.67], [-7.33, 4.32, 35.95], [-1.04, 2.88, 35.19], [-5.03, 4.32, 35.18], [-2.79, 4.32, 34.17], [-5.71, 2.87, 33.21], [-8.13, 2.88, 32.9], [-2.9, 4.32, 31.74], [-4.71, 2.88, 30.89], [-0.63, 4.32, 30.89], [-6.54, 4.33, 30.08], [-1.29, 2.88, 28.88], [-3.71, 2.89, 28.57], [-6.64, 4.3, 27.67], [-0.22, 2.89, 26.58], [-4.39, 4.32, 26.58], [-2.1, 4.31, 25.65], [-6.11, 2.88, 25.15]], "relaxed_positions_A": [[-4.08, 5.77, 6.67], [-2.04, 1.35, 6.54], [-2.04, 4.42, 6.53], [-2.04, 2.89, 8.49], [-4.08, 4.33, 8.58], [-4.08, 1.45, 8.58], [-4.08, 0.0, 10.62], [-2.04, 1.45, 10.58], [-2.04, 4.33, 10.58], [-2.04, 2.89, 12.64], [-4.08, 4.33, 12.64], [-4.08, 1.44, 12.64], [-4.08, 0.0, 14.68], [-2.04, 1.44, 14.68], [-2.04, 4.33, 14.68], [-2.04, 2.89, 16.72], [-4.08, 4.33, 16.72], [-4.08, 1.44, 16.72], [-4.07, 0.0, 18.75], [-2.04, 1.45, 18.76], [-2.04, 4.32, 18.75], [-2.03, 2.86, 20.81], [-3.96, 4.37, 20.84], [-4.07, 1.46, 20.76], [-4.08, 0.06, 22.8], [-2.03, 1.37, 22.72], [-2.02, 4.43, 23.42], [-0.0, 5.77, 6.67], [-6.12, 1.35, 6.54], [-6.12, 4.42, 6.53], [-6.13, 2.89, 8.49], [-8.16, 4.33, 8.58], [-8.16, 1.45, 8.58], [-0.0, 0.0, 10.62], [-6.12, 1.45, 10.58], [-6.12, 4.33, 10.58], [-6.12, 2.89, 12.64], [0.0, 4.33, 12.64], [0.0, 1.44, 12.64], [0.0, 0.0, 14.68], [-6.12, 1.44, 14.68], [-6.12, 4.33, 14.68], [-6.12, 2.89, 16.72], [0.0, 4.33, 16.72], [0.0, 1.44, 16.72], [-8.16, 0.0, 18.75], [-6.12, 1.45, 18.74], [-6.12, 4.35, 18.77], [-6.11, 2.92, 20.8], [-0.1, 4.36, 20.84], [-8.15, 1.47, 20.75], [-8.14, 0.06, 22.78], [-6.1, 1.44, 22.68], [-6.1, 4.47, 22.62], [-3.37, 5.75, 36.69], [-7.38, 1.43, 35.97], [-1.09, 5.76, 35.21], [-5.08, 1.43, 35.2], [-2.84, 1.42, 34.19], [-5.76, 5.76, 33.24], [-8.17, 5.76, 32.92], [-2.94, 1.43, 31.76], [-4.76, 5.76, 30.92], [-0.68, 1.43, 30.92], [-6.59, 1.43, 30.07], [-1.36, 5.75, 28.91], [-3.77, 5.75, 28.57], [-6.71, 1.45, 27.65], [-0.29, 5.75, 26.61], [-4.44, 1.44, 26.62], [-2.16, 1.44, 25.83], [-6.17, 5.76, 25.37], [-3.37, 2.87, 36.69], [-7.38, 4.31, 35.97], [-1.09, 2.87, 35.21], [-5.08, 4.31, 35.2], [-2.84, 4.31, 34.19], [-5.76, 2.87, 33.24], [-8.17, 2.87, 32.92], [-2.94, 4.32, 31.76], [-4.76, 2.87, 30.92], [-0.68, 4.32, 30.92], [-6.58, 4.32, 30.06], [-1.35, 2.88, 28.9], [-3.76, 2.89, 28.58], [-6.68, 4.3, 27.64], [-0.28, 2.88, 26.59], [-4.43, 4.3, 26.58], [-2.15, 4.31, 25.68], [-6.16, 2.87, 25.19]], "largest_force_eV_per_A": 0.066}, "notes_on_the_results": {"warnings": ["The joined cell has rearranged, moving an atom of Ge in PtGe₂ by 1.3 Å, and another search could end elsewhere."]}, "run_times": ["structure search with the learned potential PET-MAD and D3 (90 atoms): 207 s on 16 vCPUs (AMD EPYC).", "r²SCAN+rVV10 potentials and edges of a bulk crystal in our DFT code (3 atoms): 8 s on 16 vCPUs (Intel Xeon).", "HSE06 band edges of a bulk crystal in our DFT code (3 atoms): 9 s on 16 vCPUs (Intel Xeon).", "r²SCAN+rVV10 relaxation of a slab in our DFT code, 3 runs (36 to 90 atoms): 38 to 466 s each on 16 vCPUs (Intel Xeon).", "r²SCAN+rVV10 single point of a slab in our DFT code, 3 runs (36 to 90 atoms): 55 to 575 s each on 16 vCPUs (Intel Xeon)."]}